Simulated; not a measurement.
{"material": "P4₂/nmc HfO₂(101) on I4/mmm La₂O₂Te(101)", "family": "junctions of semiconductors and insulators", "design": {"substrate": "La2O2Te", "film": "HfO2 P4_2/nmc", "fit": 1}, "method": "One abrupt interface between two stoichiometric slabs in vacuum, at 0 K, with the film strained to the substrate. Indices are on the axes of each space group's standard setting. Each crystal was relaxed beforehand in r²SCAN+rVV10 in VASP. The learned potential PET-MAD ranked its faces and endings, and with D3 chose the arrangement, and but for magnetic metals and some other magnets set the film's thinning and inner displacements and each slab's far face, which DFT holds as they are. r²SCAN+rVV10 in our DFT code (PAW, 480 eV, dipole correction) relaxed up to 6 Å on each side of the interface, and the same atoms of each slab alone, for up to three pairs of endings. The values are those of the pair with the highest work of separation less the cost of its two cuts, which is the potential's less what the bare slabs gain in DFT. Band edges are those of the unstrained bulk crystals in HSE06, plus any spin–orbit shift from r²SCAN in VASP, lined up by the atoms' potentials in each slab's middle, and followed to the interface along any field there.", "check_against_measurements": {"summary": "The valence offsets were compared with published measurements on 103 pairs, whatever face was measured, and the conduction offsets on 40, many of them derived from measured gaps. They were 0.91 and 0.93 eV off (root mean square). Half of the valence offsets were within 0.38 eV, but 19 missed by over 1 eV, and the worst by 3.9 eV. Sorted afterwards, those with a face that is said to be made neutral by a partly filled plane, or with a warning of a field, did no better than predicting no change, and those with a gap of over 6 eV were about 1.2 eV off. The work and the dipole are unchecked. About a fifth of the library was added after this comparison: most of its magnets, ordered alloys and semimetals, every crystal of over 24 atoms, and those with Pr, Nd or a noble gas.", "properties": {"valence offset": {"bar": "missed, with a mean error in a change of 0.92 eV, against a bar of 0.35 and 1.76 for predicting no change", "least_change_taken_as_resolved": "0.95 eV"}, "conduction offset": {"bar": "missed, with a mean error in a change of 0.70 eV, against a bar of 0.35 and 1.42 for predicting no change", "least_change_taken_as_resolved": "0.95 eV"}}}, "known_limit": "Our DFT code often warns that a k-mesh, which is shifted off Γ, lacks the crystal's symmetry. For 107 bulk crystals with that warning, the HSE06 gaps were within 0.1 eV of VASP's. Its effect on the slabs is untested.", "warnings": ["Nothing tests how far the two crystals would react in time, or whether this interface could be grown. Other faces, endings or oxygen contents can give very different values."], "substrate": {"formula": "La2O2Te", "space_group": "I4/mmm", "lattice_lengths_A": [4.113, 4.113, 13.07], "face": "(101)", "cells_in_the_ending": 1, "outer_planes_before_relaxing": "La, O at 0.4 Å, Te at 1.3 Å, O at 2.3 Å", "on_the_relaxed_bare_face": "each element's outermost atom lies at a depth of 0.0 Å for La, 0.1 Å for O and 1.1 Å for Te", "hse06_gap_eV": 2.62, "r2scan_rvv10_gap_without_spin_orbit_coupling_eV": 2.46, "spin_orbit_coupling_included": true, "bare_ionisation_energy_eV": 2.99, "bare_electron_affinity_eV": 0.37}, "film": {"formula": "HfO2", "space_group": "P4_2/nmc", "lattice_lengths_A": [3.564, 3.564, 5.152], "face": "(101)", "cells_in_the_ending": 1, "outer_planes_before_relaxing": "O₂, Hf₂ at 0.9 Å, O₂ at 1.6 Å, O₂ at 3.1 Å", "on_the_relaxed_bare_face": "each element's outermost atom lies at a depth of 0.0 Å for O and 0.7 Å for Hf", "note": "The lattice lengths are the unstrained crystal's, and the bare levels the strained film's.", "hse06_gap_eV": 6.3, "r2scan_rvv10_gap_without_spin_orbit_coupling_eV": 5.16, "spin_orbit_coupling_included": true, "bare_ionisation_energy_eV": 8.58, "bare_electron_affinity_eV": 2.27}, "fit": "4 cells of HfO₂(101) on 3 of La₂O₂Te(101), with [12-1] along [1-3-1], in 84.5 Å² and 243 atoms; the film is strained by −1.5% and −3.9% in the plane and +5.1% along its normal", "values": {"valence_offset_eV": -4.23, "conduction_offset_eV": -0.55, "work_of_separation_J_per_m2": 0.7, "shortest_distance_across_A": 2.63, "interface_dipole_eV": 1.36, "alignment": "staggered (type II), with the lower conduction edge in HfO₂ and the higher valence edge in La₂O₂Te"}, "standard_errors": {}, "definitions": {"valence_offset_eV": "The film's valence edge less the substrate's.", "conduction_offset_eV": "The film's conduction edge less the substrate's.", "work_of_separation_J_per_m2": "The energy to part the interface into two relaxed slabs, with the film still strained.", "shortest_distance_across_A": "The shortest distance between an atom of the substrate and one of the film.", "interface_dipole_eV": "How far joining raises the film's levels against the substrate's, from where a common vacuum level puts them."}, "search": ["the learned potential PET-MAD, with D3's dispersion, relaxed 32 placings, and has a work of separation of 0.85 J/m² for this one", "La₂O₂Te ends, before relaxing and in one cell of its face, in La, O at 0.4 Å, Te at 1.3 Å, O at 2.3 Å", "HfO₂ ends, before relaxing and in one cell of its face, in O₂, Hf₂ at 0.9 Å, O₂ at 1.6 Å, O₂ at 3.1 Å"], "other_endings": [], "bonding": "shortest distance across 2.63 Å (O–La, the film's atom first); contacts within 1.17 times their covalent radii and 0.7 Å of both atoms' shortest: O–La 7.1 per nm² at 2.63–3.13 Å, Hf–Te 1.2 per nm² at 2.91 Å, Hf–La 1.2 per nm² at 3.49 Å", "structure": {"cell_A": [[-6.17, -6.851, 0.0], [6.17, -6.851, 0.0], [0.0, 0.0, 53.76]], "symbols": "La O Te O La La O Te O La La O Te O La La O Te O La La O Te O La La O Te O La La O Te O La La O Te O La La O Te O La La O Te O La La O Te O La La O Te O La La O Te O La La O Te O La La O Te O La O O Hf Hf O O O O Hf Hf O O O O Hf Hf O O O O Hf Hf O O O O Hf Hf O O O O Hf Hf O O O O Hf Hf O O O O Hf Hf O O O O Hf Hf O O O O Hf Hf O O O O Hf Hf O O O O Hf Hf O O O O Hf Hf O O O O Hf Hf O O O O Hf Hf O O O O Hf Hf O O O O Hf Hf O O O O Hf Hf O O O O Hf Hf O O O O Hf Hf O O O O Hf Hf O O O O Hf Hf O O O O Hf Hf O O O O Hf Hf O O O O Hf Hf O O O O Hf Hf O O O O Hf Hf O O O O Hf Hf O O", "substrate_atoms": 75, "positions_from_the_learned_potential_A": [[-2.06, -6.45, 6.59], [-0.0, -5.45, 6.73], [4.11, -8.89, 7.65], [-2.06, -5.72, 8.69], [0.0, -4.55, 8.94], [-0.0, -0.61, 10.33], [-0.0, -6.27, 10.63], [-2.06, -3.15, 11.6], [-0.0, -0.03, 12.58], [0.0, -5.74, 12.94], [-0.0, -1.79, 14.18], [4.11, -7.5, 14.54], [-2.06, -4.38, 15.52], [-0.0, -1.26, 16.5], [4.11, -6.98, 16.86], [-0.0, -3.02, 18.11], [4.11, -8.73, 18.47], [-2.06, -5.62, 19.45], [0.01, -2.44, 20.4], [4.08, -8.16, 20.7], [-0.01, -4.13, 22.19], [-2.05, -2.98, 22.27], [-2.08, -6.76, 23.34], [-0.08, -3.15, 24.28], [4.07, -8.99, 24.47], [2.06, -6.45, 6.59], [4.11, -5.45, 6.73], [-4.11, -8.89, 7.65], [2.06, -5.72, 8.69], [-2.06, -11.4, 8.94], [-2.06, -7.46, 10.33], [4.11, -6.27, 10.63], [2.06, -3.15, 11.6], [-2.06, -6.88, 12.58], [4.11, -5.74, 12.94], [-2.06, -8.64, 14.18], [-4.11, -7.5, 14.54], [2.06, -4.38, 15.52], [-2.06, -8.12, 16.5], [-4.11, -6.98, 16.86], [-2.06, -9.87, 18.11], [-4.11, -8.73, 18.47], [2.06, -5.62, 19.45], [-2.07, -9.34, 20.39], [-4.07, -8.19, 20.75], [-2.09, -10.99, 22.24], [2.04, -2.97, 22.41], [2.02, -6.71, 23.23], [-2.05, -10.14, 24.33], [2.04, -2.35, 24.75], [-0.0, -13.3, 6.59], [-4.11, -5.45, 6.73], [0.0, -8.89, 7.65], [0.0, -12.57, 8.69], [2.06, -11.4, 8.94], [2.06, -7.46, 10.33], [-4.11, -6.27, 10.63], [-0.0, -10.0, 11.6], [2.06, -6.88, 12.58], [-4.11, -5.74, 12.94], [2.06, -8.64, 14.18], [0.0, -7.5, 14.54], [0.0, -11.23, 15.52], [2.06, -8.12, 16.5], [0.0, -6.98, 16.86], [2.06, -9.87, 18.11], [-0.0, -8.73, 18.47], [-0.0, -12.47, 19.45], [2.06, -9.33, 20.37], [-0.01, -8.17, 20.77], [2.09, -11.04, 22.13], [0.02, -9.87, 22.36], [-0.06, -13.09, 24.24], [2.14, -10.13, 24.18], [0.08, -9.26, 24.59], [-4.72, -5.76, 47.17], [-1.36, -7.48, 47.04], [-3.61, -7.48, 46.27], [-0.48, -5.77, 46.27], [-2.67, -5.76, 45.62], [0.71, -7.48, 45.36], [-0.67, -5.77, 44.16], [-3.38, -7.48, 43.93], [0.57, -7.48, 43.31], [-2.53, -5.77, 43.21], [-4.74, -5.76, 42.64], [-1.28, -7.48, 42.34], [-2.71, -5.77, 41.11], [0.81, -7.47, 40.8], [-1.41, -7.48, 40.28], [-4.54, -5.76, 40.09], [-0.59, -5.77, 39.58], [-3.25, -7.47, 39.26], [-4.71, -5.77, 38.03], [-1.19, -7.47, 37.72], [-3.41, -7.48, 37.2], [-0.37, -5.76, 37.01], [-2.59, -5.77, 36.5], [-5.24, -7.47, 36.18], [-0.53, -5.77, 34.95], [-3.18, -7.47, 34.64], [0.76, -7.48, 34.12], [-2.37, -5.76, 33.93], [-4.59, -5.77, 33.42], [-1.07, -7.47, 33.1], [-2.49, -5.74, 31.83], [-5.22, -7.52, 31.52], [-1.26, -7.43, 31.0], [-4.41, -5.77, 30.69], [-0.47, -5.66, 30.09], [-3.15, -7.37, 30.05], [-4.64, -5.76, 28.58], [-1.14, -7.5, 28.67], [-3.25, -7.47, 27.97], [-0.29, -5.87, 27.9], [-2.4, -5.84, 27.12], [-4.94, -7.72, 26.83], [1.45, -9.19, 47.17], [-1.36, -4.05, 47.04], [-3.61, -4.05, 46.27], [-0.48, -2.34, 46.27], [3.49, -9.19, 45.62], [0.71, -4.05, 45.36], [-0.67, -2.34, 44.16], [-3.38, -4.05, 43.93], [0.57, -4.05, 43.31], [3.64, -9.19, 43.21], [1.43, -9.19, 42.64], [-1.28, -4.05, 42.34], [3.46, -9.19, 41.11], [0.81, -4.05, 40.8], [-1.41, -4.05, 40.28], [1.63, -9.19, 40.09], [-0.59, -2.34, 39.58], [-3.25, -4.05, 39.26], [1.46, -9.19, 38.03], [-1.19, -4.05, 37.72], [-3.41, -4.05, 37.2], [-0.37, -2.34, 37.01], [3.58, -9.19, 36.5], [0.93, -10.9, 36.18], [-0.53, -2.34, 34.95], [-3.18, -4.05, 34.64], [0.76, -4.05, 34.12], [3.8, -9.19, 33.93], [1.58, -9.19, 33.42], [-1.07, -4.05, 33.1], [3.67, -9.2, 31.82], [1.02, -10.88, 31.49], [-1.27, -4.05, 31.06], [1.85, -9.18, 30.84], [-0.49, -2.35, 30.09], [-3.03, -4.13, 29.88], [1.71, -9.19, 28.82], [-1.1, -3.96, 27.97], [-3.32, -4.05, 27.79], [0.09, -2.34, 27.92], [3.34, -9.14, 26.83], [0.89, -10.7, 26.83], [1.45, -5.76, 47.17], [4.81, -7.48, 47.04], [2.56, -7.48, 46.27], [-0.48, -12.62, 46.27], [3.49, -5.76, 45.62], [-5.46, -7.48, 45.36], [-0.67, -12.62, 44.16], [2.79, -7.48, 43.93], [-5.6, -7.48, 43.31], [3.64, -5.77, 43.21], [1.43, -5.76, 42.64], [4.89, -7.48, 42.34], [3.46, -5.77, 41.11], [-5.36, -7.47, 40.8], [4.76, -7.48, 40.28], [1.63, -5.76, 40.09], [-0.59, -12.62, 39.58], [2.92, -7.47, 39.26], [1.46, -5.77, 38.03], [4.98, -7.47, 37.72], [2.76, -7.48, 37.2], [-0.37, -12.61, 37.01], [3.58, -5.77, 36.5], [0.93, -7.47, 36.18], [-0.53, -12.62, 34.95], [2.99, -7.47, 34.64], [-5.41, -7.48, 34.12], [3.8, -5.76, 33.93], [1.58, -5.77, 33.42], [5.1, -7.47, 33.1], [3.64, -5.8, 31.86], [0.92, -7.46, 31.37], [4.96, -7.5, 31.07], [1.87, -5.74, 30.77], [-0.38, -12.66, 30.39], [3.17, -7.42, 29.92], [1.66, -5.71, 28.69], [5.1, -7.5, 28.02], [2.86, -7.45, 27.84], [-0.22, -12.64, 27.22], [3.66, -5.77, 26.95], [0.76, -7.5, 26.97], [1.45, -2.34, 47.17], [-1.36, -10.9, 47.04], [2.56, -4.05, 46.27], [-0.48, -9.19, 46.27], [-2.67, -9.19, 45.62], [0.71, -10.9, 45.36], [-0.67, -9.19, 44.16], [2.79, -4.05, 43.93], [0.57, -10.9, 43.31], [-2.53, -9.19, 43.21], [1.43, -2.34, 42.64], [-1.28, -10.9, 42.34], [-2.71, -9.19, 41.11], [0.81, -10.9, 40.8], [-1.41, -10.91, 40.28], [1.63, -2.34, 40.09], [-0.59, -9.19, 39.58], [2.92, -4.05, 39.26], [1.46, -2.34, 38.03], [-1.19, -10.9, 37.72], [2.76, -4.05, 37.2], [-0.37, -9.19, 37.01], [-2.59, -9.19, 36.5], [0.93, -4.05, 36.18], [-0.53, -9.19, 34.95], [2.99, -4.05, 34.64], [0.76, -10.91, 34.12], [-2.37, -9.19, 33.93], [1.58, -2.34, 33.42], [-1.07, -10.9, 33.1], [-2.47, -9.15, 31.84], [0.93, -4.06, 31.49], [-1.21, -10.97, 31.06], [1.87, -2.34, 30.96], [-0.46, -9.27, 30.2], [3.14, -4.11, 30.04], [1.83, -2.36, 28.92], [-1.05, -11.12, 28.38], [3.0, -4.09, 27.91], [-0.21, -9.28, 28.06], [-2.29, -9.17, 27.13], [1.32, -3.71, 26.81]], "relaxed_positions_A": [[-2.06, -6.45, 6.59], [-0.0, -5.45, 6.73], [4.11, -8.89, 7.65], [-2.06, -5.72, 8.69], [0.0, -4.55, 8.94], [-0.0, -0.61, 10.33], [-0.0, -6.27, 10.63], [-2.06, -3.15, 11.6], [0.0, -0.03, 12.58], [0.0, -5.74, 12.94], [0.0, -1.79, 14.18], [4.11, -7.5, 14.54], [-2.06, -4.38, 15.52], [0.0, -1.26, 16.5], [4.11, -6.98, 16.86], [0.0, -3.02, 18.11], [4.11, -8.73, 18.47], [-2.06, -5.62, 19.45], [0.01, -2.43, 20.44], [4.07, -8.14, 20.69], [-0.01, -4.18, 22.14], [-2.05, -3.0, 22.3], [-2.05, -6.79, 23.4], [-0.09, -3.22, 24.32], [4.07, -9.05, 24.45], [2.06, -6.45, 6.59], [4.11, -5.45, 6.73], [-4.11, -8.89, 7.65], [2.06, -5.72, 8.69], [-2.06, -11.4, 8.94], [-2.06, -7.46, 10.33], [4.11, -6.27, 10.63], [2.06, -3.15, 11.6], [-2.06, -6.88, 12.58], [4.11, -5.74, 12.94], [-2.06, -8.64, 14.18], [-4.11, -7.5, 14.54], [2.06, -4.38, 15.52], [-2.06, -8.12, 16.5], [-4.11, -6.98, 16.86], [-2.06, -9.87, 18.11], [-4.11, -8.73, 18.47], [2.06, -5.62, 19.45], [-2.07, -9.35, 20.43], [-4.07, -8.18, 20.74], [-2.1, -11.04, 22.19], [2.02, -3.0, 22.41], [2.03, -6.73, 23.28], [-2.08, -10.21, 24.34], [2.04, -2.39, 24.67], [-0.0, -13.3, 6.59], [-4.11, -5.45, 6.73], [0.0, -8.89, 7.65], [0.0, -12.57, 8.69], [2.06, -11.4, 8.94], [2.06, -7.46, 10.33], [-4.11, -6.27, 10.63], [0.0, -10.0, 11.6], [2.06, -6.88, 12.58], [-4.11, -5.74, 12.94], [2.06, -8.64, 14.18], [0.0, -7.5, 14.54], [0.0, -11.23, 15.52], [2.06, -8.12, 16.5], [0.0, -6.98, 16.86], [2.06, -9.87, 18.11], [0.0, -8.73, 18.47], [0.0, -12.47, 19.45], [2.06, -9.34, 20.4], [-0.0, -8.17, 20.77], [2.11, -11.06, 22.1], [0.01, -9.94, 22.36], [-0.05, -13.15, 24.32], [2.14, -10.18, 24.23], [0.07, -9.31, 24.55], [-4.71, -5.94, 47.12], [-1.35, -7.65, 46.99], [-3.6, -7.65, 46.22], [-0.46, -5.94, 46.22], [-2.66, -5.94, 45.57], [0.73, -7.65, 45.32], [-0.65, -5.94, 44.11], [-3.36, -7.65, 43.88], [0.58, -7.65, 43.27], [-2.51, -5.94, 43.16], [-4.72, -5.94, 42.59], [-1.26, -7.65, 42.29], [-2.69, -5.94, 41.06], [0.83, -7.65, 40.75], [-1.4, -7.65, 40.23], [-4.53, -5.94, 40.04], [-0.58, -5.94, 39.53], [-3.23, -7.65, 39.21], [-4.69, -5.94, 37.98], [-1.17, -7.65, 37.67], [-3.39, -7.65, 37.15], [-0.35, -5.94, 36.96], [-2.57, -5.94, 36.45], [-5.23, -7.65, 36.13], [-0.52, -5.94, 34.9], [-3.17, -7.65, 34.59], [0.78, -7.65, 34.08], [-2.35, -5.94, 33.88], [-4.57, -5.94, 33.37], [-1.06, -7.65, 33.05], [-2.55, -5.92, 31.8], [-5.17, -7.68, 31.5], [-1.23, -7.62, 30.95], [-4.38, -5.94, 30.68], [-0.32, -5.92, 30.52], [-3.08, -7.58, 29.96], [-4.59, -5.95, 28.56], [-0.96, -7.46, 28.54], [-3.2, -7.58, 27.89], [-0.09, -5.93, 27.42], [-2.37, -5.9, 27.02], [-4.92, -7.96, 26.85], [1.46, -9.37, 47.12], [-1.35, -4.23, 46.99], [-3.6, -4.23, 46.22], [-0.46, -2.52, 46.22], [3.51, -9.37, 45.57], [0.73, -4.23, 45.32], [-0.65, -2.52, 44.11], [-3.36, -4.23, 43.88], [0.58, -4.23, 43.27], [3.66, -9.37, 43.16], [1.45, -9.36, 42.59], [-1.26, -4.23, 42.29], [3.48, -9.37, 41.06], [0.83, -4.22, 40.75], [-1.4, -4.23, 40.23], [1.64, -9.36, 40.04], [-0.58, -2.52, 39.53], [-3.23, -4.22, 39.21], [1.48, -9.37, 37.98], [-1.17, -4.22, 37.67], [-3.39, -4.23, 37.15], [-0.35, -2.51, 36.96], [3.6, -9.37, 36.45], [0.94, -11.07, 36.13], [-0.52, -2.52, 34.9], [-3.17, -4.22, 34.59], [0.78, -4.23, 34.08], [3.82, -9.36, 33.88], [1.6, -9.37, 33.37], [-1.06, -4.22, 33.05], [3.7, -9.37, 31.8], [1.0, -11.04, 31.46], [-1.23, -4.23, 30.93], [1.91, -9.38, 30.82], [-0.46, -2.46, 30.1], [-3.06, -4.29, 29.88], [1.74, -9.3, 28.8], [-0.91, -4.34, 28.46], [-3.33, -4.24, 27.79], [-0.04, -2.54, 27.92], [3.78, -9.4, 27.05], [0.99, -10.85, 26.89], [1.46, -5.94, 47.12], [4.82, -7.65, 46.99], [2.57, -7.65, 46.22], [-0.46, -12.79, 46.22], [3.51, -5.94, 45.57], [-5.44, -7.65, 45.32], [-0.65, -12.79, 44.11], [2.81, -7.65, 43.88], [-5.59, -7.65, 43.27], [3.66, -5.94, 43.16], [1.45, -5.94, 42.59], [4.91, -7.65, 42.29], [3.48, -5.94, 41.06], [-5.34, -7.65, 40.75], [4.77, -7.65, 40.23], [1.64, -5.94, 40.04], [-0.58, -12.79, 39.53], [2.94, -7.65, 39.21], [1.48, -5.94, 37.98], [5.0, -7.65, 37.67], [2.78, -7.65, 37.15], [-0.35, -12.79, 36.96], [3.6, -5.94, 36.45], [0.94, -7.65, 36.13], [-0.52, -12.79, 34.9], [3.0, -7.65, 34.59], [-5.39, -7.65, 34.08], [3.82, -5.94, 33.88], [1.6, -5.94, 33.37], [5.11, -7.65, 33.05], [3.65, -5.95, 31.84], [1.02, -7.72, 31.45], [4.97, -7.63, 31.01], [1.81, -5.94, 30.76], [-0.35, -12.8, 30.37], [3.19, -7.57, 29.92], [1.59, -5.98, 28.68], [5.19, -7.58, 28.16], [2.93, -7.64, 27.87], [-0.19, -12.78, 27.2], [3.66, -5.96, 26.98], [0.93, -7.77, 26.83], [1.46, -2.51, 47.12], [-1.35, -11.08, 46.99], [2.57, -4.23, 46.22], [-0.46, -9.37, 46.22], [-2.66, -9.37, 45.57], [0.73, -11.08, 45.32], [-0.65, -9.37, 44.11], [2.81, -4.23, 43.88], [0.58, -11.08, 43.27], [-2.51, -9.37, 43.16], [1.45, -2.51, 42.59], [-1.26, -11.08, 42.29], [-2.69, -9.37, 41.06], [0.83, -11.07, 40.75], [-1.4, -11.08, 40.23], [1.64, -2.51, 40.04], [-0.58, -9.37, 39.53], [2.94, -4.22, 39.21], [1.48, -2.52, 37.98], [-1.17, -11.07, 37.67], [2.78, -4.23, 37.15], [-0.35, -9.36, 36.96], [-2.57, -9.37, 36.45], [0.94, -4.22, 36.13], [-0.52, -9.37, 34.9], [3.0, -4.22, 34.59], [0.78, -11.08, 34.08], [-2.35, -9.36, 33.88], [1.6, -2.52, 33.37], [-1.06, -11.07, 33.05], [-2.48, -9.36, 31.81], [1.01, -4.17, 31.48], [-1.22, -11.13, 31.0], [1.88, -2.5, 30.85], [-0.49, -9.4, 30.12], [3.15, -4.34, 29.96], [1.77, -2.59, 28.83], [-1.04, -11.24, 28.31], [2.98, -4.26, 27.89], [-0.18, -9.35, 28.02], [-2.29, -9.31, 27.19], [1.14, -4.16, 26.84]], "largest_force_eV_per_A": 0.083}, "run_times": ["structure search with the learned potential PET-MAD and D3 (243 atoms): 955 s on 16 vCPUs (AMD EPYC).", "r²SCAN+rVV10 potentials and edges of a bulk crystal in our DFT code, 2 runs (5 to 6 atoms): 4 to 6 s each on 16 vCPUs (AMD EPYC).", "HSE06 band edges of a bulk crystal in our DFT code, 2 runs (5 to 6 atoms): 7 to 17 s each on 16 vCPUs (AMD EPYC, Intel Xeon).", "r²SCAN+rVV10 relaxation of a slab in our DFT code, 3 runs (75 to 243 atoms): 85 to 3,693 s each on 16 vCPUs (Intel Xeon).", "r²SCAN+rVV10 single point of a slab in our DFT code, 3 runs (75 to 243 atoms): 62 to 238 s each on 16 vCPUs (AMD EPYC, Intel Xeon)."]}